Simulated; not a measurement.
{"formula": "V3SiC", "space_group": "Pnma", "property": "plasma frequency and Fermi velocity", "method": {"name": "r²SCAN", "program": "The DFT code and BoltzTraP2 26.3.1", "known_error": "In our tests on 28 metals, its plasma frequencies missed the measured ones by 13% in the median and were mostly too high, most of all in the magnets Fe and FeSn, at 1.7 and 2.6 times the measured."}, "notes": ["BoltzTraP2 interpolated the bands from 405 irreducible k-points. The sums over the Fermi surface are at 300 K, without spin–orbit coupling. The plasma frequency is Drude's, unscreened. All electrons are taken to have one mean free path λ, which isn't calculated. Correlations that make electrons heavier are left out."], "structure": {"cell": {"a": 6.778, "b": 3.014, "c": 11.146}, "sites": [["V", "4c", 0.0246, 0.25, 0.1057], ["V", "4c", 0.161, 0.25, 0.5042], ["V", "4c", 0.2982, 0.25, 0.7906], ["Si", "4c", 0.4171, 0.25, 0.1742], ["C", "4c", 0.1567, 0.25, 0.945]], "relaxed_in": "r²SCAN", "starting_structure": "a guess, made by putting other elements into another crystal's structure, and relaxing or resizing it with learned potentials"}, "values": {"plasma_frequency_eV": 2.61, "rms_fermi_velocity_1e5_m_per_s": 2.45, "resistivity_times_mean_free_path_1e-16_ohm_m2": 20.5, "lowest_plasma_frequency_eV": 2.23, "highest_plasma_frequency_eV": 3.04, "resistivity_times_mean_free_path_along_best_axis_1e-16_ohm_m2": 16.1, "resistivity_times_mean_free_path_along_worst_axis_1e-16_ohm_m2": 28.8}, "ground_state": {"method": "r²SCAN", "program": "dft", "energy_above_hull_meV_per_atom": 0, "magnetic_order": "none"}, "notes_on_the_results": {"notes": ["The plasma frequency is 3.04 eV along a, 2.50 along b and 2.23 along c, with a root mean square of 2.61. On their own k-mesh, these sums have 0.50 states per eV and atom at the Fermi level.", "The resistivity times λ is 16.1 × 10⁻¹⁶ Ω m² along a, 20.3 along b and 28.8 along c, with a harmonic mean of 20.5."]}, "run_times": {"this_property": ["r²SCAN single point with band energies, 5 runs (20 atoms, 198 k-points): from 13 s (bands at 66 k-points) to 31 s (bands at 320 k-points) on 16 vCPUs (AMD EPYC), summing to 1.9 min.", "BoltzTraP2, band interpolation and Boltzmann transport, 3 runs (20 atoms, 13 bands): from 7 s (66 irreducible k-points) to 7 s (405 irreducible k-points) on 4 vCPUs (AMD EPYC), summing to 21 s.", "Together these used 32 vCPU-minutes."]}}